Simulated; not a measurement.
{"formula": "LaRh2Al10", "space_group": "Cmcm", "property": "orbital make-up of the electronic states", "method": {"name": "r²SCAN, with Löwdin's projections of the states", "program": "our DFT code", "known_error": "In our tests on 61 crystals, our DFT code and VASP agreed within 0.05 eV on a centre and 1 point on a share nine times in ten, but another choice of orbitals often changes a share by 10 to 60% of itself, and typically moves a centre by 0.1 eV, or by 0.3 for an early metal's d and 0.7 for a metal's p."}, "notes": ["Our DFT code projects the states on free atoms' orbitals, made orthogonal by Löwdin's method, and our own script averages over energy, so counts and shares are approximate.", "A shell's centre is the mean energy of the middle 80% of its filled states, over all its element's atoms, and its marks are the means around their 10% and 90% points. Its count includes its share of the bonds, so a formally empty shell has one too.", "Energies are from the Fermi level, and states are counted down to −12 eV, or −17 for La 5d and Al 3p. A shell may have gaps between its marks, so its centre is a mean and needn't be a level. Weight in a distant band can pull a mark far out, and the centre too.", "Densities of states are of both spins, and are converged to about 5%, except beside narrow peaks and in dips. Those at the Fermi level are averaged over about 0.1 eV, so beside a steep edge they take in its tail.", "The rest of the states lies in shells that aren't named, such as most elements' outer s, or in no orbital, as between the atoms. Most metals' empty p shells aren't projected on, so their neighbours' counts and shares take in part of that weight.", "The d shell of La is wide enough to take in part of the neighbours' states, so its weight in the filled states and at the Fermi level can be too high.", "The f shell of La is empty in the free atom, so its count is mixed in from other states, and its weight in the filled states and at the Fermi level depends much on the projection."], "values": {"filled_shells": {"La 5d": {"electrons_per_atom": 2.6, "centre_eV": -3.02, "lower_mark_eV": -6.9, "upper_mark_eV": -0.6}, "La 4f": {"electrons_per_atom": 0.2, "centre_eV": -1.95, "lower_mark_eV": -5.1, "upper_mark_eV": -0.3}, "Rh 4d": {"electrons_per_atom": 8.5, "centre_eV": -3.72, "lower_mark_eV": -5.7, "upper_mark_eV": -2.0}, "Al 3p": {"electrons_per_atom": 2.1, "centre_eV": -4.33, "lower_mark_eV": -8.5, "upper_mark_eV": -1.2}}, "states_at_the_fermi_level_per_eV_per_atom": 0.29, "mean_states_per_eV_per_atom_in_ranges_from_the_fermi_level": {"−1.5 to 0 eV": 0.26, "−0.3 to 0 eV": 0.21, "0 to 0.3 eV": 0.34, "0 to 1.5 eV": 0.47}, "shares_at_the_fermi_level_percent": {"Al 3p": 44, "La 5d": 16, "Rh 4d": 15, "La 4f": 3, "the rest": 23}, "states_at_the_fermi_level_per_eV_per_atom_of_its_element": {"La 5d": 0.61, "La 4f": 0.11, "Rh 4d": 0.28, "Al 3p": 0.17}}, "structure": {"cell": {"a": 9.057, "b": 10.328, "c": 9.167}, "sites": [["La", "4c", 0, 0.1234, 0.25], ["Rh", "8d", 0.25, 0.25, 0], ["Al", "8e", 0.2255, 0, 0], ["Al", "8f", 0, 0.1602, 0.6028], ["Al", "8f", 0, 0.3801, 0.053], ["Al", "8g", 0.146, 0.6272, 0.25], ["Al", "8g", 0.2307, 0.3681, 0.25]], "relaxed_in": "r²SCAN", "starting_structure": "a guess, made by putting other elements into another crystal's structure, and relaxing or resizing it with learned potentials"}, "ground_state": {"method": "r²SCAN", "program": "our DFT code", "energy_above_hull_meV_per_atom": 0, "magnetic_order": "none"}, "notes_on_the_results": {"notes": ["Within 1.5 eV of the Fermi level the density of states, per eV and atom and averaged over about 0.1 eV, is highest (0.60) at +1.00 eV. Within 1.5 eV of the Fermi level it is lowest (0.18) at −0.40 eV."]}, "run_times": {"this_property": ["Our DFT code, r²SCAN single point with density of states (26 atoms, 100 k-points, 700-point k-mesh for the density of states): 45 s on 16 vCPUs (AMD EPYC)."]}}